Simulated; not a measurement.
{"reaction": "NbCp(CO)3 + SiH2Cl2 → Nb(SiH2Cl)CpCl(CO)3", "what": "Oxidative addition in the gas: the metal inserts into the Si–Cl bond of SiH2Cl2.", "abbreviations": {"Cp": "cyclopentadienyl, C5H5"}, "about": "One reaction of two uncharged molecules in the gas. The first is a precursor for atomic layer or chemical vapour deposition, a fragment of one or the product of its earlier exchanges, and the other a co-reactant, etchant, by-product or radical that it may meet. Such reactions run where doses overlap, and are only analogues of those on a surface. The reaction was listed by rule, so the same pair may react faster in another way, and its molecules may never have been made. Each is taken as a monomer, though some, such as BH3 and many of Al's, dimerise. Formulas show which atoms are joined, and no multiple bonds.", "method": {"program": "PySCF 2.15.1, in Gaussian basis sets with density fitting. Elements beyond Kr have scalar-relativistic core potentials, and lighter ones no relativity.", "search": "The learned potential OrbMol-v2 searched each molecule's shapes, conformers and spins. It sought the path from random guesses with the bonds half made, and by drawing the free molecules together, and followed each saddle down on both sides. Isomers of one complex are taken to interconvert freely.", "structures": "The lowest few forms of each molecule and the lowest path's saddles were relaxed in ωB97X-D3(BJ), in def2-TZVP with def2-SVP on C and H. So were that path's intermediates, and the reactants' complex and the deepest one where the potential binds them by over 34 kJ/mol, in one whole spin. That functional also gave the harmonic vibrations (by finite differences), the dipoles, the Mayer bond orders and the Hirshfeld charges, whose free atoms are spherical, spin-restricted Hartree–Fock ones.", "energies": "Single points on those structures in def2-TZVPD, with no counterpoise correction. ωB97M-V is the main method, and each molecule has the spin that is lowest in it. Open shells are unrestricted, and so is a singlet saddle, pair's complex or molecule with a partly filled d shell, where ωB97X-D3(BJ) finds that lower. Those states were tested for stability only in that functional, from which the others start. The d⁰ molecules of Cr, Ru and Os were tested too, unless a doubt says otherwise, but are taken as open shells only where all four functionals prefer that by 8 kJ/mol or more, since exact exchange favours it. Other singlet molecules are restricted and untested. r²SCAN has no exact exchange, and usually puts barriers too low. Spin–orbit coupling is left out, but for the levels of free O, OH and halogen atoms, which are from separate first-order PBE0 runs in our DFT code.", "thermal_terms": "Ideal gases at 1 bar, of rigid rotors with unscaled harmonic vibrations, each in one conformer. The entropy of modes under about 100 cm⁻¹ is damped by Grimme's formula. All the methods share these terms.", "rates": "Transition-state theory from the free reactants over each saddle, with Eckart's tunnelling. That is in series with their meeting, as hard spheres 5 Å across, and with the products' parting, by detailed balance with such a meeting (or for a single product, with its falling apart at kT/h). They're forward rates, in the limit of high pressure, with any complex in a steady state. An error of 10 kJ/mol changes one eightfold at 300 °C. The shared entropies' error can be tenfold too, and isn't in the spread."}, "known_errors": ["Against measurements on small molecules, ωB97M-V missed three of our five marks. Its reaction enthalpies are off by 7 kJ/mol on average (8%) in 27 cases with no transition metal, which passed, and by 20 (24%) in 14 with one, which missed. Its 16 rates of abstraction are off threefold on average, which passed. Its 12 other rates are off twentyfold, and their changes between like cases by 106%, which missed. The worst are its only two of transition metals: Ti(NMe2)4 with NH3 is ten million times too slow, for no known reason, and Fe(CO)4 with H2, which changes spin, 20,000 times too fast. Its 20 activation energies are off by 7 kJ/mol (42%), which missed. In that order CCSD(T), which lacks that Ti case, is off by 6%, 16%, elevenfold, eightfold and 21%. Four more cases have no calculated rate. Nearly all the rates are of silanes and germanes, and none is of Mo, W, Ru, Rh or Ir, nor of an exchange between centres, a silylation, an addition to an oxo or a transfer of O.", "In 47 random cases with a rate, most of them small, a separate search from other random starts gave one over ten times higher in 1 (2%), by 300,000 times, and over ten times lower in 2.", "DFT refines only the potential's lowest saddle for a stage, unless that fails. "], "molecules": {"NbCp(CO)3": {"spin": "singlet", "other_spins_over_it_kJ_mol": {"triplet": {"ωB97M-V": 7.8, "PW6B95-D3(BJ)": 19.2, "PBE0-D3(BJ)": 12.1, "r²SCAN-D4": 11.9}}, "charges_e": ["Nb +0.40"], "dipole_D": 3.95, "symmetry_number": 1}, "SiH2Cl2": {"spin": "singlet", "reacting_bonds": ["Si–Cl 2.04 Å, order 1.18"], "charges_e": ["Si +0.35"], "dipole_D": 1.23, "symmetry_number": 2}, "Nb(SiH2Cl)CpCl(CO)3": {"spin": "singlet", "reacting_bonds": ["Nb–Si 2.61 Å, order 0.85", "Nb–Cl 2.50 Å, order 1.02"], "charges_e": ["Nb +0.34"], "dipole_D": 7.0, "symmetry_number": 1}}, "the_parted_bond_in_the_product": "Si–Cl 2.86 Å, order 0.06", "reaction_enthalpy_at_298_K_kJ_mol": {"ωB97M-V": -117.3, "PW6B95-D3(BJ)": -108.2, "PBE0-D3(BJ)": -99.6, "r²SCAN-D4": -81.4, "range": "35.9 kJ/mol, 35% of their mean size", "signs": "agree"}, "of_which_zero_point_kJ_mol": 4.6, "reaction_entropy_at_298_K_J_mol_K": -182.0, "ωB97M-V_reaction_free_energy_at_1_bar_kJ_mol": {"100 °C": -49.0, "200 °C": -30.6, "300 °C": -12.4, "400 °C": 5.7}, "paths": [{"whole_spin": "singlet", "tries": 240, "path": "The lowest found. A lower one may exist.", "stages": [{"imaginary_mode_cm-1": "105i", "enthalpy_over_the_free_reactants_at_298_K_kJ_mol": {"ωB97M-V": -18.5, "PW6B95-D3(BJ)": -32.3, "PBE0-D3(BJ)": -30.7, "r²SCAN-D4": -25.6, "range": "13.8 kJ/mol, 52% of their mean size", "signs": "agree"}, "of_which_zero_point_kJ_mol": 5.0, "entropy_at_298_K_J_mol_K": -193.8, "parting": ["Si–Cl 2.17 Å, order 0.83"], "forming": ["Nb–Si 2.94 Å, order 0.34", "Nb–Cl 2.60 Å, order 0.52"], "other_bonds_between_the_two": ["C–Si 2.67 Å, order 0.14"], "charge_on_the_first_reactants_atoms_e": 0.08, "structure_Å": "Nb 0.00 0.00 0.00; C -0.48 1.35 1.91; H 0.09 2.26 2.11; C -1.69 1.26 1.16; H -2.22 2.10 0.71; C -2.13 -0.09 1.18; H -3.02 -0.48 0.69; C -1.18 -0.84 1.91; H -1.24 -1.91 2.11; C -0.17 0.04 2.38; H 0.69 -0.24 2.99; C -0.42 -0.96 -1.79; O -0.67 -1.62 -2.70; C 2.09 0.28 -0.01; O 3.21 0.44 0.05; C 0.75 -1.93 -0.02; O 1.16 -3.00 -0.05; Cl -2.59 3.26 -1.99; Si -1.66 1.40 -1.98; H -1.35 1.01 -3.36; H -2.79 0.61 -1.46; Cl 0.29 2.17 -1.40"}], "lowest_complexes_found": [{"what": "the reactants' complex", "enthalpy_over_the_free_reactants_at_298_K_kJ_mol": {"ωB97M-V": -98.8, "PW6B95-D3(BJ)": -104.9, "PBE0-D3(BJ)": -113.9, "r²SCAN-D4": -102.7, "range": "15.1 kJ/mol, 14% of their mean size", "signs": "agree"}, "entropy_at_298_K_J_mol_K": -183.1, "parting": ["Si–Cl 2.09 Å, order 1.09"], "forming": ["Nb–Si 2.59 Å, order 0.71", "Nb–Cl 3.85 Å, order 0.03"], "other_bonds_between_the_two": ["Nb–H 1.81 Å, order 0.50", "C–Si 2.55 Å, order 0.17", "C–H 1.93 Å, order 0.13"], "charge_on_the_first_reactants_atoms_e": 0.2}]}], "rates": {"°C": [100, 200, 300, 400], "log10_rate_constant_cm3_per_molecule_and_s": {"ωB97M-V": [-14.0, -14.4, -14.6, -14.8], "PW6B95-D3(BJ)": [-12.1, -12.9, -13.4, -13.7], "PBE0-D3(BJ)": [-12.3, -13.0, -13.5, -13.8], "r²SCAN-D4": [-13.0, -13.6, -14.0, -14.2], "range": [1.9, 1.5, 1.2, 1.1]}, "ωB97M-V_log10_chance_per_collision": [-4.4, -4.9, -5.1, -5.3], "ωB97M-V_limited_at_300_°C_by": "a saddle", "ωB97M-V_tunnelling_factor_at_the_highest_saddle": [1.0, 1.0, 1.0, 1.0]}, "doubts": ["A single product has to lose its energy in collisions, so at a reactor's low pressure the rate can be far lower, or the product may fall apart in another way.", "Some of these results are doubtful; see the notes after them."], "notes_on_the_results": {"doubts": ["On the potential the singlet saddle's descent towards the products stops in a strained form, about 28 kJ/mol over them. The way between the two wasn't sought, so the barrier may be higher.", "Its highest saddle lies below the free reactants in electronic energy, where transition-state theory overstates the rate. No barrier was sought on the way into the complex before it."]}, "run_times": ["search over shapes, conformers and spins, with the learned potential OrbMol-v2, 3 runs (5 to 22 atoms): 13 to 488 s each on 4 vCPUs (AMD EPYC, Intel Xeon).", "ωB97X-D3(BJ) relaxations and vibrations, and single points in four functionals, in PySCF, 3 runs (17 to 22 atoms): 4,875 to 22,030 s each on 16 vCPUs (AMD EPYC).", "ωB97X-D3(BJ) relaxations and vibrations, and single points in four functionals, in PySCF (5 atoms): 66 s on 4 vCPUs (AMD EPYC).", "search for a reaction's path, with the learned potential OrbMol-v2, 2 runs (22 atoms): 856 to 1,826 s each on 16 vCPUs (AMD EPYC, Intel Xeon).", "ωB97X-D3(BJ) saddle search and vibrations, and single points in four functionals, in PySCF (22 atoms): 4,093 s on 16 vCPUs (AMD EPYC).", "ωB97X-D3(BJ) relaxation of a complex, its vibrations, and single points in four functionals, in PySCF (22 atoms): 4,267 s on 16 vCPUs (AMD EPYC)."]}